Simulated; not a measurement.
{"material": "R-3m CaCN₂(01-12) on P4₂/mnm ZnF₂(110)", "family": "junctions of semiconductors and insulators", "design": {"substrate": "ZnF2", "film": "CaCN2", "fit": 1}, "method": "One abrupt interface between two stoichiometric slabs in vacuum, at 0 K, with the film strained to the substrate. Indices are on the axes of each space group's standard setting. Each crystal was relaxed beforehand in r²SCAN+rVV10 in VASP. The learned potential PET-MAD ranked its faces and endings, and with D3 chose the arrangement, and but for magnetic metals and some other magnets set the film's thinning and inner displacements and each slab's far face, which DFT holds as they are. r²SCAN+rVV10 in our DFT code (PAW, 480 eV, dipole correction) relaxed up to 6 Å on each side of the interface, and the same atoms of each slab alone, for up to three pairs of endings. The values are those of the pair with the highest work of separation less the cost of its two cuts, which is the potential's less what the bare slabs gain in DFT. Band edges are those of the unstrained bulk crystals in HSE06, plus any spin–orbit shift from r²SCAN in VASP, lined up by the atoms' potentials in each slab's middle, and followed to the interface along any field there.", "check_against_measurements": {"summary": "The valence offsets were compared with published measurements on 103 pairs, whatever face was measured, and the conduction offsets on 40, many of them derived from measured gaps. They were 0.91 and 0.93 eV off (root mean square). Half of the valence offsets were within 0.38 eV, but 19 missed by over 1 eV, and the worst by 3.9 eV. Sorted afterwards, those with a face that is said to be made neutral by a partly filled plane, or with a warning of a field, did no better than predicting no change, and those with a gap of over 6 eV were about 1.2 eV off. The work and the dipole are unchecked. About a fifth of the library was added after this comparison: most of its magnets, ordered alloys and semimetals, every crystal of over 24 atoms, and those with Pr, Nd or a noble gas.", "properties": {"valence offset": {"bar": "missed, with a mean error in a change of 0.92 eV, against a bar of 0.35 and 1.76 for predicting no change", "least_change_taken_as_resolved": "0.95 eV"}, "conduction offset": {"bar": "missed, with a mean error in a change of 0.70 eV, against a bar of 0.35 and 1.42 for predicting no change", "least_change_taken_as_resolved": "0.95 eV"}}}, "known_limit": "Our DFT code often warns that a k-mesh, which is shifted off Γ, lacks the crystal's symmetry. For 107 bulk crystals with that warning, the HSE06 gaps were within 0.1 eV of VASP's. Its effect on the slabs is untested.", "warnings": ["Nothing tests how far the two crystals would react in time, or whether this interface could be grown. Other faces, endings or oxygen contents can give very different values."], "substrate": {"formula": "ZnF2", "space_group": "P4_2/mnm", "lattice_lengths_A": [4.683, 4.683, 3.132], "face": "(110)", "cells_in_the_ending": 1, "outer_planes_before_relaxing": "F, Zn₂F₂ at 1.3 Å, F at 2.6 Å", "on_the_relaxed_bare_face": "each element's outermost atom lies at a depth of 0.0 Å for F and 1.1 Å for Zn", "hse06_gap_eV": 6.15, "r2scan_rvv10_gap_without_spin_orbit_coupling_eV": 4.2, "spin_orbit_coupling_included": true, "bare_ionisation_energy_eV": 10.36, "bare_electron_affinity_eV": 4.21}, "film": {"formula": "CaCN2", "space_group": "R-3m", "lattice_lengths_A": [3.667, 3.667, 14.834], "face": "(01-12)", "cells_in_the_ending": 1, "outer_planes_before_relaxing": "N, CaC at 0.5 Å, N at 1.0 Å, N at 2.9 Å", "on_the_relaxed_bare_face": "each element's outermost atom lies at a depth of 0.0 Å for N, 0.3 Å for C and 0.3 Å for Ca", "note": "The lattice lengths are the unstrained crystal's, and the bare levels the strained film's.", "hse06_gap_eV": 4.85, "r2scan_rvv10_gap_without_spin_orbit_coupling_eV": 3.92, "spin_orbit_coupling_included": false, "bare_ionisation_energy_eV": 5.35, "bare_electron_affinity_eV": 0.49}, "fit": "3 cells of CaCN₂(01-12) on 3 of ZnF₂(110), with [20-2-1] along [1-10], in 62.2 Å² and 192 atoms; the film is strained by +4.5% and +0.6% in the plane and −1.5% along its normal", "values": {"valence_offset_eV": 4.2, "conduction_offset_eV": 2.9, "work_of_separation_J_per_m2": 0.66, "shortest_distance_across_A": 1.98, "interface_dipole_eV": -0.81, "alignment": "staggered (type II), with the lower conduction edge in ZnF₂ and the higher valence edge in CaCN₂"}, "standard_errors": {}, "definitions": {"valence_offset_eV": "The film's valence edge less the substrate's.", "conduction_offset_eV": "The film's conduction edge less the substrate's.", "work_of_separation_J_per_m2": "The energy to part the interface into two relaxed slabs, with the film still strained.", "shortest_distance_across_A": "The shortest distance between an atom of the substrate and one of the film.", "interface_dipole_eV": "How far joining raises the film's levels against the substrate's, from where a common vacuum level puts them."}, "search": ["the learned potential PET-MAD, with D3's dispersion, relaxed 32 placings, and has a work of separation of 0.72 J/m² for this one", "ZnF₂ ends, before relaxing and in one cell of its face, in F, Zn₂F₂ at 1.3 Å, F at 2.6 Å", "CaCN₂ ends, before relaxing and in one cell of its face, in N, CaC at 0.5 Å, N at 1.0 Å, N at 2.9 Å"], "other_endings": [], "bonding": "shortest distance across 1.98 Å (N–Zn, the film's atom first); contacts within 1.17 times their covalent radii and 0.7 Å of both atoms' shortest: N–Zn 1.6 per nm² at 1.98 Å, Ca–F 4.8 per nm² at 2.39–2.50 Å", "structure": {"cell_A": [[0.0, 6.623, 0.0], [-9.396, 0.0, 0.0], [0.0, 0.0, 51.84]], "symbols": "F Zn Zn F F F F Zn Zn F F F F Zn Zn F F F F Zn Zn F F F F Zn Zn F F F F Zn Zn F F F F Zn Zn F F F F Zn Zn F F F F Zn Zn F F F F Zn Zn F F F F Zn Zn F F F F Zn Zn F F F F Zn Zn F F F F Zn Zn F F F F Zn Zn F F F F Zn Zn F F F F Zn Zn F F F F Zn Zn F F F N Ca C N N Ca C N N Ca C N N Ca C N N Ca C N N Ca C N N Ca C N N Ca C N N Ca C N N Ca C N N Ca C N N Ca C N N Ca C N N Ca C N N Ca C N N Ca C N N Ca C N N Ca C N N Ca C N N Ca C N N Ca C N", "substrate_atoms": 108, "positions_from_the_learned_potential_A": [[-6.26, 6.62, 6.68], [-6.26, 3.31, 8.06], [-4.7, 0.0, 7.82], [-4.69, 2.09, 7.84], [-4.7, 4.54, 7.85], [-6.26, 0.01, 9.26], [-6.26, 3.31, 10.02], [-6.26, 6.62, 11.25], [-4.7, 3.31, 11.33], [-4.7, 5.31, 11.3], [-4.7, 1.31, 11.3], [-6.26, 3.31, 12.6], [-6.26, 0.0, 13.3], [-6.26, 3.31, 14.6], [-4.7, 0.0, 14.6], [-4.7, 2.01, 14.6], [-4.7, 4.62, 14.6], [-6.26, 0.0, 15.91], [-6.26, 3.31, 16.61], [-6.26, 0.0, 17.92], [-4.7, 3.31, 17.92], [-4.7, 5.32, 17.92], [-4.7, 1.31, 17.92], [-6.26, 3.31, 19.22], [-6.26, 0.0, 19.92], [-6.25, 3.3, 21.21], [-4.66, 6.61, 21.23], [-4.69, 1.99, 21.24], [-4.7, 4.62, 21.23], [-6.25, 6.62, 22.5], [-6.18, 3.32, 23.24], [-6.26, 0.01, 24.42], [-4.75, 3.36, 24.76], [-4.75, 5.42, 24.89], [-4.83, 1.31, 24.94], [-6.51, 3.39, 25.78], [-3.13, 6.62, 6.68], [-3.13, 3.31, 8.06], [-1.56, 0.0, 7.82], [-1.56, 2.09, 7.84], [-1.56, 4.54, 7.85], [-3.13, 0.01, 9.26], [-3.13, 3.31, 10.02], [-3.13, 6.62, 11.25], [-1.56, 3.31, 11.33], [-1.56, 5.31, 11.3], [-1.56, 1.31, 11.3], [-3.13, 3.31, 12.6], [-3.13, 0.0, 13.3], [-3.13, 3.31, 14.6], [-1.57, 0.0, 14.6], [-1.57, 2.01, 14.6], [-1.57, 4.62, 14.6], [-3.13, 0.0, 15.91], [-3.13, 3.31, 16.61], [-3.13, 0.0, 17.92], [-1.57, 3.31, 17.92], [-1.57, 5.32, 17.92], [-1.57, 1.31, 17.92], [-3.13, 3.31, 19.22], [-3.13, 0.0, 19.92], [-3.16, 3.31, 21.23], [-1.61, 0.0, 21.25], [-1.58, 2.0, 21.3], [-1.61, 4.62, 21.26], [-3.18, 6.6, 22.73], [-3.24, 3.32, 23.28], [-3.06, 0.1, 24.85], [-1.57, 3.28, 24.41], [-1.44, 5.31, 24.76], [-1.46, 1.28, 24.35], [-3.02, 3.37, 25.81], [-9.39, 6.62, 6.68], [-9.39, 3.31, 8.06], [-7.83, 0.0, 7.82], [-7.83, 2.09, 7.84], [-7.83, 4.54, 7.85], [-0.0, 0.01, 9.26], [-9.4, 3.31, 10.02], [-9.4, 6.62, 11.25], [-7.83, 3.31, 11.33], [-7.83, 5.31, 11.3], [-7.83, 1.31, 11.3], [0.0, 3.31, 12.6], [0.0, 0.0, 13.3], [0.0, 3.31, 14.6], [-7.83, 0.0, 14.6], [-7.83, 2.01, 14.6], [-7.83, 4.62, 14.6], [0.0, 0.0, 15.91], [0.0, 3.31, 16.61], [0.0, 0.0, 17.92], [-7.83, 3.31, 17.92], [-7.83, 5.32, 17.92], [-7.83, 1.31, 17.92], [0.0, 3.31, 19.22], [0.0, 0.0, 19.92], [-0.01, 3.33, 21.16], [-7.82, 6.62, 21.13], [-7.83, 2.01, 21.3], [-7.81, 4.61, 21.24], [-9.38, 6.56, 22.46], [-0.01, 3.42, 23.14], [-9.37, 6.6, 24.4], [-7.85, 3.34, 24.36], [-7.82, 5.38, 24.57], [-7.82, 1.25, 24.59], [-9.37, 3.08, 25.68], [-8.91, 4.74, 45.16], [-6.5, 4.82, 44.8], [-0.2, 3.77, 44.87], [-7.16, 0.59, 44.55], [-6.57, 4.73, 42.4], [-7.24, 0.48, 42.05], [-7.24, 3.78, 42.0], [-1.65, 5.05, 41.59], [-7.43, 0.25, 39.59], [-8.05, 2.6, 39.14], [-8.05, 5.91, 39.14], [-8.68, 4.95, 38.69], [-8.26, 2.38, 36.71], [-8.89, 4.73, 36.27], [-5.76, 5.83, 36.27], [-0.12, 0.45, 35.82], [-9.1, 4.51, 33.84], [-6.59, 4.65, 33.39], [-0.33, 3.54, 33.39], [-7.22, 0.38, 32.94], [-6.78, 4.41, 30.94], [-7.41, 0.17, 30.44], [-7.45, 3.47, 30.52], [-1.81, 4.71, 30.06], [-7.39, 0.17, 27.83], [-7.99, 2.58, 27.59], [-8.17, 5.83, 27.75], [-8.93, 4.89, 27.73], [-2.65, 0.32, 45.16], [-0.24, 0.41, 44.8], [-3.33, 5.98, 44.87], [-0.9, 2.8, 44.55], [-0.31, 0.31, 42.4], [-0.98, 2.68, 42.05], [-0.98, 5.99, 42.0], [-4.78, 0.63, 41.59], [-1.16, 2.45, 39.59], [-1.79, 4.8, 39.14], [-1.79, 1.49, 39.14], [-2.41, 0.53, 38.69], [-2.0, 4.58, 36.71], [-2.62, 0.31, 36.27], [-8.89, 1.42, 36.27], [-3.25, 2.66, 35.82], [-2.84, 0.09, 33.84], [-0.33, 0.23, 33.39], [-3.46, 5.75, 33.39], [-0.96, 2.58, 32.94], [-0.48, 6.57, 30.94], [-1.15, 2.32, 30.45], [-1.14, 5.63, 30.5], [-4.93, 0.27, 30.23], [-1.39, 2.01, 28.01], [-1.92, 4.5, 27.56], [-2.01, 1.17, 27.39], [-2.67, 0.27, 26.82], [-5.78, 2.53, 45.16], [-3.37, 2.62, 44.8], [-6.47, 1.56, 44.87], [-4.03, 5.0, 44.55], [-3.44, 2.52, 42.4], [-4.11, 4.89, 42.05], [-4.11, 1.58, 42.0], [-7.92, 2.84, 41.59], [-4.29, 4.66, 39.59], [-4.92, 0.39, 39.14], [-4.92, 3.7, 39.14], [-5.55, 2.74, 38.69], [-5.13, 0.17, 36.71], [-5.76, 2.52, 36.27], [-2.63, 3.62, 36.27], [-6.38, 4.87, 35.82], [-5.97, 2.3, 33.84], [-3.46, 2.44, 33.39], [-6.6, 1.34, 33.39], [-4.09, 4.79, 32.94], [-3.59, 2.18, 31.0], [-4.27, 4.54, 30.53], [-4.27, 1.23, 30.61], [-8.12, 2.53, 30.09], [-4.31, 4.62, 28.12], [-4.98, 0.26, 27.79], [-4.94, 3.56, 28.09], [-5.56, 2.52, 28.12]], "relaxed_positions_A": [[-6.26, 6.62, 6.68], [-6.26, 3.31, 8.06], [-4.7, 0.0, 7.82], [-4.69, 2.09, 7.84], [-4.7, 4.54, 7.85], [-6.26, 0.01, 9.26], [-6.26, 3.31, 10.02], [-6.26, 6.62, 11.25], [-4.7, 3.31, 11.33], [-4.7, 5.31, 11.3], [-4.7, 1.31, 11.3], [-6.26, 3.31, 12.6], [-6.26, 0.0, 13.3], [-6.26, 3.31, 14.6], [-4.7, 0.0, 14.6], [-4.7, 2.01, 14.6], [-4.7, 4.62, 14.6], [-6.26, 0.0, 15.91], [-6.26, 3.31, 16.61], [-6.26, 0.0, 17.92], [-4.7, 3.31, 17.92], [-4.7, 5.32, 17.92], [-4.7, 1.31, 17.92], [-6.26, 3.31, 19.22], [-6.26, 0.0, 19.92], [-6.25, 3.3, 21.23], [-4.66, 6.61, 21.27], [-4.69, 1.99, 21.21], [-4.7, 4.63, 21.18], [-6.25, 6.62, 22.52], [-6.18, 3.35, 23.22], [-6.27, 0.02, 24.49], [-4.75, 3.38, 24.79], [-4.73, 5.44, 24.84], [-4.81, 1.33, 24.85], [-6.5, 3.41, 25.74], [-3.13, 6.62, 6.68], [-3.13, 3.31, 8.06], [-1.56, 0.0, 7.82], [-1.56, 2.09, 7.84], [-1.56, 4.54, 7.85], [-3.13, 0.01, 9.26], [-3.13, 3.31, 10.02], [-3.13, 6.62, 11.25], [-1.56, 3.31, 11.33], [-1.56, 5.31, 11.3], [-1.56, 1.31, 11.3], [-3.13, 3.31, 12.6], [-3.13, 0.0, 13.3], [-3.13, 3.31, 14.6], [-1.57, 0.0, 14.6], [-1.57, 2.01, 14.6], [-1.57, 4.62, 14.6], [-3.13, 0.0, 15.91], [-3.13, 3.31, 16.61], [-3.13, 0.0, 17.92], [-1.57, 3.31, 17.92], [-1.57, 5.32, 17.92], [-1.57, 1.31, 17.92], [-3.13, 3.31, 19.22], [-3.13, 0.0, 19.92], [-3.15, 3.31, 21.26], [-1.62, 0.0, 21.28], [-1.58, 2.0, 21.25], [-1.6, 4.63, 21.21], [-3.17, 6.6, 22.68], [-3.23, 3.34, 23.26], [-3.06, 0.11, 24.89], [-1.57, 3.29, 24.43], [-1.45, 5.32, 24.71], [-1.48, 1.29, 24.31], [-3.01, 3.39, 25.79], [-9.39, 6.62, 6.68], [-9.39, 3.31, 8.06], [-7.83, 0.0, 7.82], [-7.83, 2.09, 7.84], [-7.83, 4.54, 7.85], [-0.0, 0.01, 9.26], [-9.4, 3.31, 10.02], [-9.4, 6.62, 11.25], [-7.83, 3.31, 11.33], [-7.83, 5.31, 11.3], [-7.83, 1.31, 11.3], [0.0, 3.31, 12.6], [0.0, 0.0, 13.3], [0.0, 3.31, 14.6], [-7.83, 0.0, 14.6], [-7.83, 2.01, 14.6], [-7.83, 4.62, 14.6], [0.0, 0.0, 15.91], [0.0, 3.31, 16.61], [0.0, 0.0, 17.92], [-7.83, 3.31, 17.92], [-7.83, 5.32, 17.92], [-7.83, 1.31, 17.92], [0.0, 3.31, 19.22], [0.0, 0.0, 19.92], [-0.01, 3.33, 21.17], [-7.82, 6.62, 21.16], [-7.83, 2.01, 21.26], [-7.81, 4.61, 21.21], [-9.38, 6.56, 22.46], [-0.02, 3.43, 23.13], [-9.38, 6.63, 24.42], [-7.86, 3.35, 24.36], [-7.84, 5.39, 24.54], [-7.83, 1.27, 24.54], [-9.37, 3.08, 25.65], [-8.95, 4.67, 45.07], [-6.54, 4.75, 44.71], [-0.24, 3.7, 44.78], [-7.2, 0.52, 44.46], [-6.61, 4.66, 42.31], [-7.28, 0.4, 41.96], [-7.28, 3.71, 41.91], [-1.69, 4.98, 41.51], [-7.47, 0.18, 39.5], [-8.09, 2.53, 39.06], [-8.09, 5.84, 39.05], [-8.72, 4.88, 38.61], [-8.31, 2.31, 36.63], [-8.93, 4.65, 36.18], [-5.8, 5.76, 36.18], [-0.16, 0.38, 35.73], [-9.14, 4.44, 33.75], [-6.64, 4.58, 33.31], [-0.37, 3.47, 33.31], [-7.26, 0.3, 32.86], [-6.79, 4.38, 30.85], [-7.45, 0.13, 30.4], [-7.47, 3.43, 30.46], [-1.84, 4.67, 30.02], [-7.35, 0.18, 27.65], [-7.96, 2.6, 27.6], [-8.15, 5.85, 27.65], [-8.93, 4.91, 27.68], [-2.69, 0.25, 45.07], [-0.28, 0.34, 44.71], [-3.38, 5.91, 44.78], [-0.94, 2.72, 44.46], [-0.35, 0.24, 42.31], [-1.02, 2.61, 41.96], [-1.02, 5.92, 41.91], [-4.83, 0.56, 41.51], [-1.2, 2.38, 39.5], [-1.83, 4.73, 39.06], [-1.83, 1.42, 39.05], [-2.46, 0.46, 38.61], [-2.04, 4.51, 36.63], [-2.67, 0.24, 36.18], [-8.93, 1.34, 36.18], [-3.29, 2.59, 35.73], [-2.88, 0.02, 33.75], [-0.37, 0.16, 33.31], [-3.51, 5.68, 33.31], [-1.0, 2.51, 32.86], [-0.49, 6.56, 30.85], [-1.16, 2.3, 30.43], [-1.16, 5.61, 30.44], [-4.97, 0.24, 30.2], [-1.35, 2.03, 27.97], [-1.92, 4.51, 27.59], [-1.98, 1.18, 27.38], [-2.65, 0.28, 26.82], [-5.82, 2.46, 45.07], [-3.41, 2.55, 44.71], [-6.51, 1.49, 44.78], [-4.07, 4.93, 44.46], [-3.48, 2.45, 42.31], [-4.15, 4.82, 41.96], [-4.15, 1.51, 41.91], [-7.96, 2.77, 41.51], [-4.34, 4.59, 39.5], [-4.96, 0.32, 39.06], [-4.96, 3.63, 39.05], [-5.59, 2.67, 38.61], [-5.17, 0.1, 36.63], [-5.8, 2.45, 36.18], [-2.67, 3.55, 36.18], [-6.43, 4.8, 35.73], [-6.01, 2.23, 33.75], [-3.5, 2.37, 33.31], [-6.64, 1.27, 33.31], [-4.13, 4.72, 32.86], [-3.6, 2.16, 30.9], [-4.3, 4.51, 30.49], [-4.29, 1.2, 30.56], [-8.14, 2.48, 30.05], [-4.32, 4.63, 28.05], [-4.96, 0.28, 27.81], [-4.94, 3.56, 28.02], [-5.55, 2.52, 28.05]], "largest_force_eV_per_A": 0.068}, "notes_on_the_results": {"warnings": ["In the slab of CaCN₂, the elements' potentials have shifted from the bulk's by amounts that differ by 0.28 eV, and their mean places its edges."]}, "run_times": ["structure search with the learned potential PET-MAD and D3 (192 atoms): 461 s on 16 vCPUs (AMD EPYC).", "r²SCAN+rVV10 potentials and edges of a bulk crystal in our DFT code, 2 runs (4 to 6 atoms): 5 s each on 16 vCPUs (AMD EPYC).", "HSE06 band edges of a bulk crystal in our DFT code, 2 runs (4 to 6 atoms): 7 to 8 s each on 16 vCPUs (AMD EPYC, Intel Xeon).", "r²SCAN+rVV10 relaxation of a slab in our DFT code, 3 runs (84 to 192 atoms): 61 to 1,882 s each on 16 vCPUs (AMD EPYC, Intel Xeon).", "r²SCAN+rVV10 single point of a slab in our DFT code, 3 runs (84 to 192 atoms): 47 to 253 s each on 16 vCPUs (Intel Xeon)."]}